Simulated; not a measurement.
{"formula": "Zr5Mn4Ga", "space_group": "Pmmm", "property": "altermagnetism and spin splitting", "method": {"name": "r²SCAN", "program": "dft", "known_error": "Its classing of a given order agreed with a second analysis for all 137 antiferromagnets in our tests, so it is as sure as the calculated order and structure."}, "notes": ["These values belong to the calculated collinear order, which may well not be the real one, and another order would have others.", "The remaining notes are on the crystal's structure and ground state.", "r²SCAN can give a metal moments that are too large, or that the real one lacks, and can choose the wrong order.", "r²SCAN's large moments on Mn made several metals' volumes over 5% too large in our tests."], "caution": "The crystal's structure or ground state is in some doubt; see the notes after the results.", "values": {"is_altermagnet": false, "largest_spin_moment_within_a_sphere_μB": 3.7}, "structure": {"cell": {"a": 3.087, "b": 4.009, "c": 15.197}, "sites": [["Zr", "1a", 0, 0, 0], ["Zr", "2q", 0, 0, 0.1997], ["Zr", "2q", 0, 0, 0.4008], ["Mn", "2t", 0.5, 0.5, 0.1006], ["Mn", "2t", 0.5, 0.5, 0.2953], ["Ga", "1h", 0.5, 0.5, 0.5]], "relaxed_in": "r²SCAN", "starting_structure": "a guess, made by putting other elements into a known structure and scaling its cell"}, "ground_state": {"method": "r²SCAN", "program": "dft", "energy_above_hull_meV_per_atom": 132, "magnetic_order": "antiferromagnetic"}, "notes_on_the_results": {"notes": ["In the calculated order, spins are parallel out to 3.09 Å, and opposed in all of the Mn1–Mn1 pairs at 4.01 Å and in all of the Mn2–Mn2 pairs at 4.01 Å. An element's sites are numbered as they come in the structure. The real crystal's pattern can be another.", "It isn't an altermagnet, since a translation takes one spin's atoms to the other's, which makes the two spins' bands the same at every k-point. None of the orders that were searched is one.", "The remaining notes are on the crystal's structure and ground state.", "The crystal's relaxation began in space group P4/mmm with 10 atoms in the primitive cell, and didn't keep that symmetry.", "Against the structure on which the magnetic orders were first compared, the lowest one's relaxation strains the crystal by up to 14.8%."]}}